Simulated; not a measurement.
{"material": "R-3m Ca₂PI(10-11) on F-43m SiGe(110)", "family": "junctions of semiconductors and insulators", "design": {"substrate": "SiGe", "film": "Ca2PI", "fit": 1}, "method": "One abrupt interface between two stoichiometric slabs in vacuum, at 0 K, with the film strained to the substrate. Indices are on the axes of each space group's standard setting. Each crystal was relaxed beforehand in r²SCAN+rVV10 in VASP. The learned potential PET-MAD ranked its faces and endings, and with D3 chose the arrangement, and but for magnetic metals and some other magnets set the film's thinning and inner displacements and each slab's far face, which DFT holds as they are. r²SCAN+rVV10 in our DFT code (PAW, 480 eV, dipole correction) relaxed up to 6 Å on each side of the interface, and the same atoms of each slab alone, for up to three pairs of endings. The values are those of the pair with the highest work of separation less the cost of its two cuts, which is the potential's less what the bare slabs gain in DFT. Band edges are those of the unstrained bulk crystals in HSE06, plus any spin–orbit shift from r²SCAN in VASP, lined up by the atoms' potentials in each slab's middle, and followed to the interface along any field there.", "check_against_measurements": {"summary": "The valence offsets were compared with published measurements on 103 pairs, whatever face was measured, and the conduction offsets on 40, many of them derived from measured gaps. They were 0.91 and 0.93 eV off (root mean square). Half of the valence offsets were within 0.38 eV, but 19 missed by over 1 eV, and the worst by 3.9 eV. Sorted afterwards, those with a face that is said to be made neutral by a partly filled plane, or with a warning of a field, did no better than predicting no change, and those with a gap of over 6 eV were about 1.2 eV off. The work and the dipole are unchecked. About a fifth of the library was added after this comparison: most of its magnets, ordered alloys and semimetals, every crystal of over 24 atoms, and those with Pr, Nd or a noble gas.", "properties": {"valence offset": {"bar": "missed, with a mean error in a change of 0.92 eV, against a bar of 0.35 and 1.76 for predicting no change", "least_change_taken_as_resolved": "0.95 eV"}, "conduction offset": {"bar": "missed, with a mean error in a change of 0.70 eV, against a bar of 0.35 and 1.42 for predicting no change", "least_change_taken_as_resolved": "0.95 eV"}}}, "known_limit": "Our DFT code often warns that a k-mesh, which is shifted off Γ, lacks the crystal's symmetry. For 107 bulk crystals with that warning, the HSE06 gaps were within 0.1 eV of VASP's. Its effect on the slabs is untested.", "warnings": ["Nothing tests how far the two crystals would react in time, or whether this interface could be grown. Other faces, endings or oxygen contents can give very different values."], "caution": "Some of these results are doubtful; see the notes after them.", "substrate": {"formula": "SiGe", "space_group": "F-43m", "lattice_lengths_A": [5.53, 5.53, 5.53], "face": "(110)", "cells_in_the_ending": 1, "outer_planes_before_relaxing": "SiGe, SiGe at 2.0 Å", "on_the_relaxed_bare_face": "each element's outermost atom lies at a depth of 0.0 Å for Ge and 0.8 Å for Si", "hse06_gap_eV": 1.01, "r2scan_rvv10_gap_without_spin_orbit_coupling_eV": 0.72, "spin_orbit_coupling_included": true, "bare_ionisation_energy_eV": 5.18, "bare_electron_affinity_eV": 4.17}, "film": {"formula": "Ca2PI", "space_group": "R-3m", "lattice_lengths_A": [4.289, 4.289, 22.14], "face": "(10-11)", "cells_in_the_ending": 2, "outer_planes_before_relaxing": "I, Ca₂ at 0.8 Å, P₂ at 1.8 Å, Ca₂ at 2.8 Å", "on_the_relaxed_bare_face": "each element's outermost atom lies at a depth of 0.0 Å for I, 1.1 Å for Ca and 1.8 Å for P", "note": "The lattice lengths are the unstrained crystal's, and the bare levels the strained film's.", "hse06_gap_eV": 2.32, "r2scan_rvv10_gap_without_spin_orbit_coupling_eV": 1.91, "spin_orbit_coupling_included": true, "bare_ionisation_energy_eV": 4.55, "bare_electron_affinity_eV": 2.23}, "fit": "4 cells of Ca₂PI(10-11) on 6 of SiGe(110), with [01-1-1] along [1-10], in 129.8 Å² and 236 atoms; the film is strained by +3.1% and −2.0% in the plane and −0.1% along its normal", "values": {"valence_offset_eV": -1.31, "conduction_offset_eV": 0.01, "work_of_separation_J_per_m2": 0.73, "shortest_distance_across_A": 2.37, "interface_dipole_eV": -1.94, "alignment": "between types I and II, as the two conduction edges are nearly level"}, "standard_errors": {}, "definitions": {"valence_offset_eV": "The film's valence edge less the substrate's.", "conduction_offset_eV": "The film's conduction edge less the substrate's.", "work_of_separation_J_per_m2": "The energy to part the interface into two relaxed slabs, with the film still strained.", "shortest_distance_across_A": "The shortest distance between an atom of the substrate and one of the film.", "interface_dipole_eV": "How far joining raises the film's levels against the substrate's, from where a common vacuum level puts them."}, "search": ["the learned potential PET-MAD, with D3's dispersion, relaxed 32 placings, and has a work of separation of 0.76 J/m² for this one", "SiGe ends, before relaxing and in one cell of its face, in SiGe, SiGe at 2.0 Å", "Ca₂PI(10-11) is made neutral by a partly filled outer plane, and ends, before relaxing and in 2 cells of its face, in I, Ca₂ at 0.8 Å, P₂ at 1.8 Å, Ca₂ at 2.8 Å", "the far face of SiGe, away from the interface, is capped with hydrogen, which the count of atoms includes"], "other_endings": [], "bonding": "shortest distance across 2.37 Å (P–Si, the film's atom first); contacts within 1.17 times their covalent radii and 0.7 Å of both atoms' shortest: P–Si 1.5 per nm² at 2.37–2.42 Å, P–Ge 0.8 per nm² at 2.46 Å, I–Si 0.8 per nm² at 2.60 Å, Ca–Ge 4.6 per nm² at 2.69–3.17 Å, I–Ge 0.8 per nm² at 2.73 Å, Ca–Si 2.3 per nm² at 2.92–3.01 Å", "structure": {"cell_A": [[-7.821, 0.0, 0.0], [-3.911, -16.591, 0.0], [0.0, 0.0, 56.0]], "symbols": "Ge Si Ge Si Ge Si Ge Si Ge Si Ge Si Ge Si Ge Si Ge Si Ge Si Ge Si Ge Si H H Ge Si Ge Si Ge Si Ge Si Ge Si Ge Si Ge Si Ge Si Ge Si Ge Si Ge Si Ge Si H H Ge Si Ge Si Ge Si Ge Si Ge Si Ge Si Ge Si Ge Si Ge Si Ge Si Ge Si Ge Si H H Ge Si Ge Si Ge Si Ge Si Ge Si Ge Si Ge Si Ge Si Ge Si Ge Si Ge Si Ge Si H H Ge Si Ge Si Ge Si Ge Si Ge Si Ge Si Ge Si Ge Si Ge Si Ge Si Ge Si Ge Si H H Ge Si Ge Si Ge Si Ge Si Ge Si Ge Si Ge Si Ge Si Ge Si Ge Si Ge Si Ge Si H H I Ca Ca P P Ca Ca I I Ca Ca P P Ca Ca I I Ca Ca P P Ca Ca I I Ca Ca P P Ca Ca I I Ca Ca P P Ca Ca I I Ca Ca P P Ca Ca I I Ca Ca P P Ca Ca I I Ca Ca P P Ca Ca I I Ca Ca P P Ca Ca I I Ca Ca P P Ca Ca I", "substrate_atoms": 156, "positions_from_the_learned_potential_A": [[-5.86, -8.31, 8.21], [-3.9, -9.66, 8.19], [-7.81, -11.06, 10.13], [-5.86, -6.91, 10.13], [-5.86, -8.29, 12.08], [-7.82, -9.68, 12.08], [-7.82, -11.06, 14.03], [-5.87, -6.91, 14.03], [-5.87, -8.3, 15.99], [-7.82, -9.68, 15.99], [-7.82, -5.53, 17.95], [-5.87, -6.91, 17.95], [-5.87, -8.3, 19.9], [-7.82, -9.68, 19.9], [-7.82, -11.06, 21.86], [-5.87, -6.91, 21.86], [-5.87, -8.3, 23.81], [-7.82, -9.68, 23.81], [-7.83, -11.06, 25.73], [-5.89, -6.92, 25.78], [-5.9, -8.4, 27.67], [-7.89, -9.75, 27.71], [-7.8, -11.46, 29.45], [-6.03, -6.62, 29.22], [-5.86, -7.42, 6.95], [-3.9, -10.54, 6.98], [-5.86, -2.78, 8.21], [-3.9, -4.13, 8.19], [-7.81, -5.53, 10.13], [-5.86, -1.38, 10.13], [-5.86, -2.76, 12.08], [-7.82, -4.15, 12.08], [-7.82, -5.53, 14.03], [-5.87, -1.38, 14.03], [-5.87, -2.77, 15.99], [-7.82, -4.15, 15.99], [-7.82, -0.0, 17.95], [-5.87, -1.38, 17.95], [-5.87, -2.77, 19.9], [-7.82, -4.15, 19.9], [-7.82, -5.53, 21.86], [-5.87, -1.38, 21.86], [-5.87, -2.77, 23.81], [-7.82, -4.15, 23.81], [-7.82, -5.49, 25.81], [-5.86, -1.46, 25.87], [-5.89, -2.72, 28.0], [-7.86, -4.16, 27.84], [-8.03, -5.56, 29.81], [-5.75, -1.03, 29.93], [-5.86, -1.89, 6.95], [-3.9, -5.01, 6.98], [-9.77, -8.31, 8.21], [-7.81, -9.66, 8.19], [-3.9, -11.06, 10.13], [-1.95, -6.91, 10.13], [-9.77, -8.29, 12.08], [-3.91, -9.68, 12.08], [-3.91, -11.06, 14.03], [-1.96, -6.91, 14.03], [-1.96, -8.3, 15.99], [-3.91, -9.68, 15.99], [-3.91, -5.53, 17.95], [-1.96, -6.91, 17.95], [-1.96, -8.3, 19.9], [-3.91, -9.68, 19.9], [-3.91, -11.06, 21.86], [-1.96, -6.91, 21.86], [-1.96, -8.3, 23.81], [-3.91, -9.68, 23.81], [-3.89, -11.09, 25.71], [-1.95, -6.9, 25.8], [-1.98, -8.29, 27.78], [-3.89, -9.74, 27.65], [-4.04, -11.08, 29.56], [-1.99, -7.16, 29.93], [-1.95, -7.42, 6.95], [-7.81, -10.54, 6.98], [-1.95, -2.78, 8.21], [-7.81, -4.13, 8.19], [-3.9, -5.53, 10.13], [-1.95, -1.38, 10.13], [-1.95, -2.76, 12.08], [-3.91, -4.15, 12.08], [-3.91, -5.53, 14.03], [-1.96, -1.38, 14.03], [-1.96, -2.77, 15.99], [-3.91, -4.15, 15.99], [-3.91, -0.0, 17.95], [-1.96, -1.38, 17.95], [-1.96, -2.77, 19.9], [-3.91, -4.15, 19.9], [-3.91, -5.53, 21.86], [-1.96, -1.38, 21.86], [-1.96, -2.77, 23.81], [-3.91, -4.15, 23.81], [-3.93, -5.51, 25.85], [-1.97, -1.37, 25.73], [-1.98, -2.77, 27.66], [-3.95, -4.13, 27.88], [-3.91, -5.63, 29.82], [-1.96, -1.02, 29.27], [-1.95, -1.89, 6.95], [-7.81, -5.01, 6.98], [-5.86, -13.84, 8.21], [-3.9, -15.19, 8.19], [-7.81, -16.59, 10.13], [-5.86, -12.44, 10.13], [-5.86, -13.82, 12.08], [-7.82, -15.21, 12.08], [-3.91, 0.0, 14.03], [-5.87, -12.44, 14.03], [-5.87, -13.83, 15.99], [-7.82, -15.21, 15.99], [-7.82, -11.06, 17.95], [-5.87, -12.44, 17.95], [-5.87, -13.83, 19.9], [-7.82, -15.21, 19.9], [-3.91, 0.0, 21.86], [-5.87, -12.44, 21.86], [-5.87, -13.83, 23.81], [-7.82, -15.21, 23.81], [-3.95, -0.01, 25.78], [-5.87, -12.42, 25.73], [-5.84, -13.86, 27.61], [-7.79, -15.22, 27.73], [-7.71, -16.22, 29.91], [-5.8, -12.81, 29.73], [-5.86, -12.95, 6.95], [-3.9, -16.07, 6.98], [-9.77, -13.84, 8.21], [-7.81, -15.19, 8.19], [-11.72, -16.59, 10.13], [-9.77, -12.44, 10.13], [-9.77, -13.82, 12.08], [-3.91, -15.21, 12.08], [0.0, 0.0, 14.03], [-9.78, -12.44, 14.03], [-9.78, -13.83, 15.99], [-3.91, -15.21, 15.99], [-3.91, -11.06, 17.95], [-9.78, -12.44, 17.95], [-9.78, -13.83, 19.9], [-3.91, -15.21, 19.9], [0.0, 0.0, 21.86], [-9.78, -12.44, 21.86], [-9.78, -13.83, 23.81], [-3.91, -15.21, 23.81], [-7.79, -0.05, 25.7], [-9.76, -12.46, 25.8], [-9.72, -13.79, 27.81], [-3.83, -15.14, 27.51], [-3.88, -16.36, 29.45], [-9.95, -12.52, 29.94], [-9.77, -12.95, 6.95], [-7.81, -16.07, 6.98], [-6.08, -3.81, 49.05], [-7.79, -6.32, 47.94], [-0.91, -2.46, 47.95], [-8.68, -8.87, 47.24], [-2.02, -4.79, 47.1], [-4.06, -3.05, 46.34], [-2.96, -7.26, 46.19], [-5.9, -5.92, 45.36], [-6.88, -1.69, 45.39], [-7.84, -8.69, 44.52], [-8.86, -4.53, 44.47], [-3.1, -2.84, 43.56], [-2.09, -7.01, 43.52], [-4.16, -5.31, 42.57], [-3.18, -9.46, 42.57], [-6.07, -8.1, 41.73], [-7.05, -3.95, 41.73], [-2.12, -2.6, 40.88], [-8.96, -6.75, 40.88], [-3.2, -5.08, 39.89], [-2.22, -9.23, 39.89], [-4.27, -7.56, 38.91], [-5.25, -3.41, 38.91], [-8.14, -2.05, 38.07], [-7.16, -6.2, 38.07], [-2.23, -4.84, 37.22], [-9.08, -8.99, 37.22], [-3.26, -7.23, 36.22], [-4.33, -3.16, 36.16], [-6.38, -1.51, 35.18], [-5.32, -5.71, 35.14], [-8.21, -4.3, 34.45], [-7.23, -8.32, 34.73], [-2.15, -7.13, 33.43], [-3.4, -2.97, 33.52], [-3.31, -9.59, 33.07], [-4.19, -5.4, 32.27], [-6.41, -3.88, 31.5], [-4.47, -8.38, 31.02], [-1.43, -2.44, 31.36], [-4.13, -12.11, 49.05], [-5.83, -14.61, 47.94], [-6.77, -10.76, 47.95], [-2.81, -0.57, 47.24], [-7.88, -13.08, 47.1], [-9.93, -11.35, 46.34], [-8.83, -15.56, 46.19], [-3.95, -14.21, 45.36], [-4.93, -9.98, 45.39], [-1.98, -0.4, 44.52], [-6.9, -12.83, 44.47], [-8.97, -11.14, 43.56], [-7.96, -15.3, 43.52], [-10.02, -13.61, 42.57], [-5.13, -1.16, 42.57], [-4.12, -16.4, 41.73], [-5.09, -12.25, 41.73], [-7.99, -10.9, 40.88], [-7.01, -15.04, 40.88], [-9.06, -13.37, 39.89], [-4.17, -0.93, 39.89], [-10.14, -15.85, 38.91], [-3.29, -11.7, 38.91], [-6.18, -10.35, 38.07], [-5.21, -14.49, 38.07], [-8.1, -13.14, 37.22], [-3.21, -0.7, 37.22], [-9.15, -15.62, 35.98], [-10.14, -11.51, 36.29], [-4.39, -9.69, 35.49], [-3.37, -13.88, 35.38], [-6.34, -12.75, 34.53], [-1.48, -0.06, 34.57], [-8.07, -15.37, 32.98], [-9.04, -11.16, 33.69], [-5.55, -1.31, 32.31], [-10.0, -13.46, 32.09], [-4.56, -11.82, 32.17], [-11.51, -15.91, 32.1], [-7.32, -9.76, 31.47]], "relaxed_positions_A": [[-5.86, -8.31, 8.21], [-3.9, -9.66, 8.19], [-7.81, -11.06, 10.13], [-5.86, -6.91, 10.13], [-5.86, -8.29, 12.08], [-7.82, -9.68, 12.08], [-7.82, -11.06, 14.03], [-5.87, -6.91, 14.03], [-5.87, -8.3, 15.99], [-7.82, -9.68, 15.99], [-7.82, -5.53, 17.95], [-5.87, -6.91, 17.95], [-5.87, -8.3, 19.9], [-7.82, -9.68, 19.9], [-7.82, -11.06, 21.86], [-5.87, -6.91, 21.86], [-5.87, -8.3, 23.81], [-7.82, -9.68, 23.81], [-7.83, -11.07, 25.72], [-5.88, -6.92, 25.77], [-5.89, -8.44, 27.68], [-7.9, -9.77, 27.7], [-7.8, -11.46, 29.45], [-6.05, -6.61, 29.17], [-5.86, -7.42, 6.95], [-3.9, -10.54, 6.98], [-5.86, -2.78, 8.21], [-3.9, -4.13, 8.19], [-7.81, -5.53, 10.13], [-5.86, -1.38, 10.13], [-5.86, -2.76, 12.08], [-7.82, -4.15, 12.08], [-7.82, -5.53, 14.03], [-5.87, -1.38, 14.03], [-5.87, -2.77, 15.99], [-7.82, -4.15, 15.99], [-7.82, 0.0, 17.95], [-5.87, -1.38, 17.95], [-5.87, -2.77, 19.9], [-7.82, -4.15, 19.9], [-7.82, -5.53, 21.86], [-5.87, -1.38, 21.86], [-5.87, -2.77, 23.81], [-7.82, -4.15, 23.81], [-7.82, -5.5, 25.82], [-5.86, -1.43, 25.86], [-5.87, -2.7, 28.0], [-7.81, -4.18, 27.85], [-8.04, -5.61, 29.86], [-5.71, -1.0, 29.91], [-5.86, -1.89, 6.95], [-3.9, -5.01, 6.98], [-9.77, -8.31, 8.21], [-7.81, -9.66, 8.19], [-3.9, -11.06, 10.13], [-1.95, -6.91, 10.13], [-9.77, -8.29, 12.08], [-3.91, -9.68, 12.08], [-3.91, -11.06, 14.03], [-1.96, -6.91, 14.03], [-1.96, -8.3, 15.99], [-3.91, -9.68, 15.99], [-3.91, -5.53, 17.95], [-1.96, -6.91, 17.95], [-1.96, -8.3, 19.9], [-3.91, -9.68, 19.9], [-3.91, -11.06, 21.86], [-1.96, -6.91, 21.86], [-1.96, -8.3, 23.81], [-3.91, -9.68, 23.81], [-3.9, -11.1, 25.69], [-1.95, -6.91, 25.8], [-1.99, -8.31, 27.76], [-3.88, -9.77, 27.63], [-4.06, -11.04, 29.58], [-2.01, -7.15, 29.87], [-1.95, -7.42, 6.95], [-7.81, -10.54, 6.98], [-1.95, -2.78, 8.21], [-7.81, -4.13, 8.19], [-3.9, -5.53, 10.13], [-1.95, -1.38, 10.13], [-1.95, -2.76, 12.08], [-3.91, -4.15, 12.08], [-3.91, -5.53, 14.03], [-1.96, -1.38, 14.03], [-1.96, -2.77, 15.99], [-3.91, -4.15, 15.99], [-3.91, 0.0, 17.95], [-1.96, -1.38, 17.95], [-1.96, -2.77, 19.9], [-3.91, -4.15, 19.9], [-3.91, -5.53, 21.86], [-1.96, -1.38, 21.86], [-1.96, -2.77, 23.81], [-3.91, -4.15, 23.81], [-3.92, -5.53, 25.84], [-1.96, -1.39, 25.75], [-1.98, -2.8, 27.7], [-3.95, -4.13, 27.86], [-3.93, -5.63, 29.84], [-1.95, -1.03, 29.26], [-1.95, -1.89, 6.95], [-7.81, -5.01, 6.98], [-5.86, -13.84, 8.21], [-3.9, -15.19, 8.19], [-7.81, -16.59, 10.13], [-5.86, -12.44, 10.13], [-5.86, -13.82, 12.08], [-7.82, -15.21, 12.08], [-3.91, 0.0, 14.03], [-5.87, -12.44, 14.03], [-5.87, -13.83, 15.99], [-7.82, -15.21, 15.99], [-7.82, -11.06, 17.95], [-5.87, -12.44, 17.95], [-5.87, -13.83, 19.9], [-7.82, -15.21, 19.9], [-3.91, 0.0, 21.86], [-5.87, -12.44, 21.86], [-5.87, -13.83, 23.81], [-7.82, -15.21, 23.81], [-3.93, -0.0, 25.79], [-5.87, -12.43, 25.74], [-5.84, -13.83, 27.65], [-7.78, -15.2, 27.73], [-7.65, -16.19, 29.92], [-5.81, -12.78, 29.78], [-5.86, -12.95, 6.95], [-3.9, -16.07, 6.98], [-9.77, -13.84, 8.21], [-7.81, -15.19, 8.19], [-11.72, -16.59, 10.13], [-9.77, -12.44, 10.13], [-9.77, -13.82, 12.08], [-3.91, -15.21, 12.08], [0.0, 0.0, 14.03], [-9.78, -12.44, 14.03], [-9.78, -13.83, 15.99], [-3.91, -15.21, 15.99], [-3.91, -11.06, 17.95], [-9.78, -12.44, 17.95], [-9.78, -13.83, 19.9], [-3.91, -15.21, 19.9], [0.0, 0.0, 21.86], [-9.78, -12.44, 21.86], [-9.78, -13.83, 23.81], [-3.91, -15.21, 23.81], [-7.79, -0.03, 25.71], [-9.76, -12.46, 25.79], [-9.72, -13.79, 27.82], [-3.84, -15.12, 27.53], [-3.87, -16.38, 29.45], [-9.96, -12.49, 29.94], [-9.77, -12.95, 6.95], [-7.81, -16.07, 6.98], [-6.08, -3.78, 49.05], [-7.78, -6.28, 47.94], [-0.9, -2.42, 47.95], [-8.67, -8.83, 47.24], [-2.01, -4.75, 47.11], [-4.05, -3.01, 46.34], [-2.95, -7.23, 46.19], [-5.89, -5.88, 45.36], [-6.88, -1.65, 45.39], [-7.83, -8.65, 44.52], [-8.85, -4.49, 44.47], [-3.09, -2.81, 43.56], [-2.08, -6.97, 43.52], [-4.15, -5.28, 42.57], [-3.17, -9.42, 42.57], [-6.06, -8.07, 41.73], [-7.04, -3.92, 41.73], [-2.11, -2.56, 40.88], [-8.96, -6.71, 40.88], [-3.19, -5.04, 39.89], [-2.21, -9.19, 39.89], [-4.26, -7.52, 38.91], [-5.24, -3.37, 38.91], [-8.13, -2.01, 38.07], [-7.15, -6.16, 38.07], [-2.23, -4.81, 37.22], [-9.07, -8.96, 37.22], [-3.26, -7.19, 36.25], [-4.32, -3.13, 36.16], [-6.37, -1.46, 35.17], [-5.31, -5.67, 35.13], [-8.19, -4.28, 34.46], [-7.22, -8.28, 34.75], [-2.15, -7.06, 33.46], [-3.44, -2.92, 33.5], [-3.26, -9.51, 33.09], [-4.24, -5.39, 32.26], [-6.42, -3.82, 31.44], [-4.48, -8.37, 31.05], [-1.43, -2.44, 31.39], [-4.12, -12.07, 49.05], [-5.82, -14.58, 47.94], [-6.77, -10.72, 47.95], [-2.8, -0.54, 47.24], [-7.88, -13.05, 47.11], [-9.92, -11.31, 46.34], [-8.82, -15.52, 46.19], [-3.94, -14.18, 45.36], [-4.92, -9.95, 45.39], [-1.97, -0.36, 44.52], [-6.9, -12.79, 44.47], [-8.96, -11.1, 43.56], [-7.95, -15.27, 43.52], [-10.01, -13.57, 42.57], [-5.13, -1.13, 42.57], [-4.11, -16.36, 41.73], [-5.09, -12.21, 41.73], [-7.98, -10.86, 40.88], [-7.0, -15.01, 40.88], [-9.05, -13.34, 39.89], [-4.16, -0.89, 39.89], [-10.13, -15.82, 38.91], [-3.28, -11.67, 38.91], [-6.18, -10.31, 38.07], [-5.2, -14.46, 38.07], [-8.09, -13.1, 37.22], [-3.2, -0.66, 37.22], [-9.14, -15.59, 36.04], [-10.12, -11.46, 36.29], [-4.38, -9.65, 35.48], [-3.32, -13.83, 35.32], [-6.3, -12.67, 34.55], [-1.48, -0.01, 34.56], [-8.07, -15.34, 32.94], [-9.0, -11.09, 33.67], [-5.56, -1.27, 32.31], [-10.0, -13.41, 32.13], [-4.53, -11.73, 32.18], [-11.53, -15.83, 32.08], [-7.35, -9.63, 31.42]], "largest_force_eV_per_A": 0.036}, "notes_on_the_results": {"warnings": ["Alone, the slab of SiGe has states deep in its gap, as a face that isn't fully reconstructed does. Its bare levels, the dipole and the work may therefore be far from a real surface's, and so may the line-up where the crystals hardly bond.", "Ca₂PI's bare levels, and so the dipole, are those of its partly filled plane, and may be far from a real surface's. So may the line-up, where the crystals hardly bond.", "The joined cell has rearranged, moving an atom of Ca in Ca₂PI by 1.2 Å, and another search could end elsewhere."]}, "run_times": ["structure search with the learned potential PET-MAD and D3 (236 atoms): 787 s on 16 vCPUs (AMD EPYC).", "r²SCAN+rVV10 potentials and edges of a bulk crystal in our DFT code, 2 runs (2 to 4 atoms): 3 to 6 s each on 16 vCPUs (AMD EPYC).", "HSE06 band edges of a bulk crystal in our DFT code, 2 runs (2 to 4 atoms): 4 to 7 s each on 16 vCPUs (AMD EPYC).", "r²SCAN+rVV10 relaxation of a slab in our DFT code, 3 runs (80 to 236 atoms): 67 to 1,014 s each on 16 vCPUs (Intel Xeon).", "r²SCAN+rVV10 single point of a slab in our DFT code (236 atoms): 410 s on 60 vCPUs (Intel Xeon).", "r²SCAN+rVV10 single point of a slab in our DFT code, 2 runs (80 to 156 atoms): 149 to 159 s each on 16 vCPUs (Intel Xeon)."]}